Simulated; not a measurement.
{"series": "The size of an interstitial Rh in crystals with a gap, at the charge +1", "what_changes": "the host", "about": "These values are gathered from the members' own records, and the series may have further members that aren't given here. A pair of members is compared in the methods that have both. The methods disagree on it if two put it in opposite orders, each by more than any stated margin, and it's otherwise too close to tell if one is within that margin. Signs are counted likewise. A percentage is null where the mean size is within the margin. Agreement between methods doesn't show that they're right.", "quantities": [{"quantity": "the relaxation volume with the Fermi level tied to the conduction band's edge, in Å³", "methods_and_checks": ["Plane-wave PAW DFT, from supercells' stresses, with each method on its own lattice. Against measurements, and as a share of their mean size, HSE06 missed the volumes of 12 dopants in Si, Ge, GaAs and diamond by 20% on average, the pressure shifts of 16 levels in Si, Ge, GaAs and InP by 19%, and the traceless dipoles of 6 defects in Si and diamond by 26%, with every clear sign right. Most of those levels' shifts are largely the band's own. No other host was checked, and so no oxide or nitride."], "members": [{"member": "4H-SiC", "HSE06": 14.9, "DD-r²SCAN": 15.3, "r²SCAN": 15.6}, {"member": "monoclinic HfO2", "HSE06": 9.6, "DD-r²SCAN": 11.4, "r²SCAN": 11.4}, {"member": "silicon", "HSE06": 2.2, "DD-r²SCAN": 2.0, "r²SCAN": 1.7}, {"member": "wurtzite GaN", "HSE06": 22.7, "DD-r²SCAN": 22.5, "r²SCAN": 23.0}, {"member": "zinc-blende GaAs", "HSE06": 28.7, "DD-r²SCAN": 28.7, "r²SCAN": 28.3}, {"member": "α-Al2O3", "HSE06": 25.0, "DD-r²SCAN": 24.5, "r²SCAN": 25.2}, {"member": "β-Si3N4", "HSE06": 5.1, "DD-r²SCAN": 5.3, "r²SCAN": 5.4}], "agreement": {"margin": 0.7, "all methods": {"on_each_member's_sign": {"agree": 7, "disagree": 0}, "on_each_pair's_order": {"agree": 21, "disagree": 0}}, "DD-r²SCAN against HSE06": {"on_each_member's_sign": {"agree": 7, "disagree": 0}, "on_each_pair's_order": {"agree": 21, "disagree": 0}, "mean_difference": 0.214, "mean_absolute_difference_as_percent_of_the_mean_size": 3.0, "mean_absolute_difference_in_changes_between_members_as_percent_of_their_mean_size": 6.4}, "r²SCAN against HSE06": {"on_each_member's_sign": {"agree": 7, "disagree": 0}, "on_each_pair's_order": {"agree": 21, "disagree": 0}, "mean_difference": 0.343, "mean_absolute_difference_as_percent_of_the_mean_size": 3.9, "mean_absolute_difference_in_changes_between_members_as_percent_of_their_mean_size": 6.9}}}]}